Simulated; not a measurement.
{"series": "Adsorption of N on fluorinated SiO₂", "what_changes": "its form and face", "about": "These values are gathered from the members' own records, and the series may have further members that aren't given here. A pair of members is compared in the methods that have both. The methods disagree on it if two put it in opposite orders, each by more than any stated margin, and it's otherwise too close to tell if one is within that margin. Signs are counted likewise. A percentage is null where the mean size is within the margin. Agreement between methods doesn't show that they're right.", "quantities": [{"quantity": "adsorption energy, in eV", "methods_and_checks": ["Plane-wave PAW DFT, with one adsorbate in a periodic slab's cell. A learned potential proposed the poses, r²SCAN+rVV10 relaxed the best, and the other functionals took its lowest structure, which they relaxed again on metals and left as it was elsewhere, so another form may be lower in them. Each value is for the lowest structure found in which the adsorbate stays whole, counted from the clean slab and the free adsorbate, and is negative for binding. A member that reacted in every start, or in effect in its lowest structure, is missing. Reactions weren't searched for and no barrier was calculated, so a member with no remark on a lower product may be only metastable too. Members can also differ in their cell, as each one's coverage shows, and unlike surfaces in their slab's thickness and in how fully they're ended."], "members": [{"member": "α-quartz SiO₂(0001) with 9.7 F per nm²", "note": "0.7 per nm²; no bond to the surface; the search also met a lower product of a reaction, at -0.56 eV in r²SCAN+rVV10; its class is unchecked against measurements", "r²SCAN+rVV10": -0.09, "rev-vdW-DF2": -0.07, "RPBE-D3": -0.06, "HSE06-D3": -0.06, "ωB97M-V": -0.07}, {"member": "α-cristobalite SiO₂(101) with 4.9 F per nm²", "note": "0.6 per nm²; N bonded to the surface's Si at 1.75 Å, with 1 Si–O bond of the slab opened, reaching below the outermost atoms; the search also met a lower product of a reaction, at -0.65 eV in r²SCAN+rVV10; its class is unchecked against measurements", "r²SCAN+rVV10": -0.2, "rev-vdW-DF2": -0.56, "RPBE-D3": -0.41, "HSE06-D3": -0.21, "ωB97M-V": -0.13}, {"member": "amorphous SiO₂ with 4.1 F per nm²", "note": "0.7 per nm²; N bonded to the surface's Si at 1.77 Å, with 1 Si–O bond of the slab opened, reaching below the outermost atoms; counted from a metastable form of the clean slab; its class is unchecked against measurements; its own record has a doubt", "r²SCAN+rVV10": -0.77, "rev-vdW-DF2": -1.15, "RPBE-D3": -1.04, "HSE06-D3": -0.86, "ωB97M-V": -0.68}], "agreement": {"margin": 0.05, "all methods": {"on_each_member's_sign": {"agree": 3, "disagree": 0}, "on_each_pair's_order": {"agree": 3, "disagree": 0}}, "rev-vdW-DF2 against r²SCAN+rVV10": {"on_each_member's_sign": {"agree": 3, "disagree": 0}, "on_each_pair's_order": {"agree": 3, "disagree": 0}, "mean_difference": -0.24, "mean_absolute_difference_as_percent_of_the_mean_size": 71.7, "mean_absolute_difference_in_changes_between_members_as_percent_of_their_mean_size": 58.8}, "RPBE-D3 against r²SCAN+rVV10": {"on_each_member's_sign": {"agree": 3, "disagree": 0}, "on_each_pair's_order": {"agree": 3, "disagree": 0}, "mean_difference": -0.15, "mean_absolute_difference_as_percent_of_the_mean_size": 48.1, "mean_absolute_difference_in_changes_between_members_as_percent_of_their_mean_size": 44.1}, "HSE06-D3 against r²SCAN+rVV10": {"on_each_member's_sign": {"agree": 3, "disagree": 0}, "on_each_pair's_order": {"agree": 3, "disagree": 0}, "mean_difference": -0.0233, "mean_absolute_difference_as_percent_of_the_mean_size": 12.3, "mean_absolute_difference_in_changes_between_members_as_percent_of_their_mean_size": 17.6}, "ωB97M-V against r²SCAN+rVV10": {"on_each_member's_sign": {"agree": 3, "disagree": 0}, "on_each_pair's_order": {"agree": 3, "disagree": 0}, "mean_difference": 0.06, "mean_absolute_difference_as_percent_of_the_mean_size": 17.0, "mean_absolute_difference_in_changes_between_members_as_percent_of_their_mean_size": 10.3}}}]}